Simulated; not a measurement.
{"formula": "CsRuO4", "space_group": "I4_1/a", "property": "magnetic ground state among collinear orders", "method": {"name": "r²SCAN", "program": "dft", "known_error": "On insulators without a U in our tests, it told rightly whether a magnet has a net moment or is an antiferromagnet in 124 of 135, missed measured ordered moments by 0.4 μB on average, and gave an order to 9 of 22 that really have none. Its competing phases and elements may have used any of our builds. Put on one zero, their energies agreed within 0.13 meV per atom in nine of ten, but about one magnetic run in fifty ended in another state."}, "notes": ["The moments are spins alone, and a site's is that within a sphere whose radius is about 0.4 of its atom's shortest bond. That holds only a third to three quarters of a 4d or 5d ion's spin."], "caution": "Some of these results are doubtful; see the notes after them.", "values": {"magnetic_order": "antiferromagnetic", "kind_of_order_is_decided_in_this_method": true, "net_moment_μB_per_formula_unit": 0.0, "site_moments_μB": {"Ru": [0.37, -0.37], "O": [0.09, -0.09]}, "list_of_orders": [{"order": "the ground state's order (spins opposed in half of the Ru–Ru pairs at 4.68 Å and all at 5.87 Å)", "energy_meV_per_magnetic_atom": -1.6}, {"order": "spins opposed in 3/4 of the Ru–Ru pairs at 4.68 Å and half at 5.87 Å", "energy_meV_per_magnetic_atom": -0.7}, {"order": "spins opposed in all of the Ru–Ru pairs at 4.68 Å and none at 5.87 Å", "energy_meV_per_magnetic_atom": -0.5}, {"order": "spins opposed in 1/4 of the Ru–Ru pairs at 4.68 Å and half at 5.87 Å", "energy_meV_per_magnetic_atom": -0.5}, {"order": "parallel spins", "energy_meV_per_magnetic_atom": 0}]}, "structure": {"origin_choice": 2, "cell": {"a": 5.866, "c": 14.602}, "sites": [["Cs", "4a", 0, 0.25, 0.125], ["Ru", "4b", 0, 0.25, 0.625], ["O", "16f", 0.0439, 0.0067, 0.6888]], "relaxed_in": "r²SCAN", "starting_structure": "a guess, made by putting other elements into another crystal's structure, and relaxing or resizing it with learned potentials"}, "ground_state": {"method": "r²SCAN", "program": "dft", "energy_above_hull_meV_per_atom": 0}, "notes_on_the_results": {"notes": ["By their coarse meshes of k-points, the list's energies can be several meV off.", "The crystal's relaxation moved far from the starting structure.", "Spins are opposed in half of the Ru–Ru pairs at 4.68 Å and in all at 5.87 Å. The spins form (110) layers 2.1 Å apart, two up and two down.", "This is the lowest state found from seven collinear starts. The list's distances and energies, per Ru, are from rougher runs with fewer k-points, on the structure relaxed from parallel spins. With the full k-points, and relaxed only where that promised a gain, this state lies 1.6 meV per Ru below parallel spins. Relaxing this order promised next to no gain, so its structure is the one to which the parallel start relaxed. The list leaves out further states, from −0.2 up.", "Without a U, the gap in r²SCAN of a compound with moments on an open d shell can be several times too narrow.", "The ground state leaves out spin–orbit coupling, which is strong on Ru, and can change or remove the moments, and with them the order and any gap."]}}